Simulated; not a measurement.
{"formula": "SnMo6Te6", "space_group": "C2/m", "property": "plasma frequency and Fermi velocity", "method": {"name": "r²SCAN+rVV10", "program": "The DFT code and BoltzTraP2 26.3.1", "known_error": "In our tests on 28 metals, its plasma frequencies missed the measured ones by 13% in the median and were mostly too high, most of all in the magnets Fe and FeSn, at 1.7 and 2.6 times the measured."}, "notes": ["BoltzTraP2 interpolated the bands from 10704 irreducible k-points. The sums over the Fermi surface are at 300 K, without spin–orbit coupling. The plasma frequency is Drude's, unscreened. All electrons are taken to have one mean free path λ, which isn't calculated. Correlations that make electrons heavier are left out."], "caution": "Some of these results are doubtful; see the notes after them.", "values": {"plasma_frequency_eV": 1.21, "rms_fermi_velocity_1e5_m_per_s": 3.2, "resistivity_times_mean_free_path_1e-16_ohm_m2": 145, "lowest_plasma_frequency_eV": 0.25, "highest_plasma_frequency_eV": 2.03, "resistivity_times_mean_free_path_along_best_axis_1e-16_ohm_m2": 56.2, "resistivity_times_mean_free_path_along_worst_axis_1e-16_ohm_m2": null}, "structure": {"cell": {"a": 17.893, "b": 4.557, "c": 9.273, "beta": 115.29}, "sites": [["Sn", "2a", 0, 0, 0], ["Mo", "4i", 0.1585, 0, 0.3901], ["Mo", "4i", 0.2808, 0, 0.6821], ["Mo", "4i", 0.3123, 0, 0.429], ["Te", "4i", 0.1175, 0, 0.6496], ["Te", "4i", 0.1901, 0, 0.1105], ["Te", "4i", 0.4527, 0, 0.7292]], "relaxed_in": "r²SCAN+rVV10", "starting_structure": "a guess, made by putting other elements into another crystal's structure, and relaxing or resizing it with learned potentials"}, "ground_state": {"method": "r²SCAN+rVV10", "program": "dft", "energy_above_hull_meV_per_atom": 12, "magnetic_order": "none"}, "notes_on_the_results": {"notes": ["The plasma frequency is 2.03 eV along b, 0.44 at 10° from the normal to the ab plane and 0.25 at 10° from a, with a root mean square of 1.21. On their own k-mesh, these sums have 0.14 states per eV and atom at the Fermi level.", "The resistivity times λ is 56.2 × 10⁻¹⁶ Ω m² along b, 448 at 10° from the normal to the ab plane and 1500 at 10° from a, with a harmonic mean of 145. A product of over 999 isn't given as a value, since it is only rough, and the k-mesh's noise can make it far too low.", "Its free electrons move almost only along one direction. Such a metal often opens a gap by a Peierls distortion, which needs a larger cell or less symmetry than the relaxation allows.", "In this method it has few carriers, whose number rests on a slight overlap of the bands, so these figures are only rough.", "The remaining notes are on the crystal's structure and ground state.", "The ground state's bands, in r²SCAN+rVV10, touch or overlap only slightly, and that functional can close a real gap."]}, "run_times": {"this_property": ["r²SCAN+rVV10 single point with band energies, 20 runs (13 atoms, 144 k-points): from 13 s (bands at 58 k-points) to 1.7 min (bands at 1,338 k-points) on 16 vCPUs (AMD EPYC), summing to 20 min.", "BoltzTraP2, band interpolation and Boltzmann transport, 4 runs (13 atoms, 4 bands): from 3 s (58 irreducible k-points) to 9 s (1,326 irreducible k-points) on 4 vCPUs (AMD EPYC), summing to 20 s.", "BoltzTraP2, band interpolation and Boltzmann transport, 2 runs (13 atoms, 4 bands): 22 s (3,692 irreducible k-points) and 7.7 min (10,704 irreducible k-points) on 32 vCPUs (AMD EPYC).", "Together these used 9.6 vCPU-hours."]}}